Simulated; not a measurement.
{"formula": "Sc5IrBi2", "space_group": "Pnma", "property": "magnetic ground state among collinear orders", "method": {"name": "r²SCAN", "program": "dft", "known_error": "On metals with no moment on V to Ni or in an f shell in our tests, it told rightly whether a magnet has a net moment or is an antiferromagnet in 4 of 7, gave moments to 7 of 18 that have no magnetic order, and made weak magnets' moments several times too large. Its competing phases and elements may have used any of our builds. Put on one zero, their energies agreed within 0.13 meV per atom in nine of ten, but about one magnetic run in fifty ended in another state."}, "notes": ["The moments are spins alone, and a site's is that within a sphere whose radius is about 0.4 of its atom's shortest bond.", "A label such as Sc1 counts that element's sites, in the structure's order.", "The values with spin–orbit coupling rest on a further run, with no atom moved and the spins started along c. All the others leave it out.", "The polarisation is averaged over about 0.1 eV."], "caution": "Some of these results are doubtful; see the notes after them.", "structure": {"cell": {"a": 11.699, "b": 8.486, "c": 7.547}, "sites": [["Sc", "4c", -0.0016, 0.25, 0.0578], ["Sc", "4c", 0.2077, 0.25, 0.3359], ["Sc", "4c", 0.3106, 0.25, 0.8752], ["Sc", "8d", 0.0667, 0.0426, 0.674], ["Ir", "4c", 0.4914, 0.25, 0.0734], ["Bi", "8d", 0.1726, 0.5088, 0.0635]], "relaxed_in": "r²SCAN", "starting_structure": "a guess, made by putting other elements into another crystal's structure, and relaxing or resizing it with learned potentials"}, "values": {"magnetic_order": "ferromagnetic", "kind_of_order_is_decided_in_this_method": false, "net_moment_μB_per_formula_unit": 0.9, "magnetisation_T": 0.056, "site_moments_μB": {"Sc1": 0.11, "Sc2": 0.05, "Sc3": 0.1, "Sc4": 0.08}, "spin_polarisation_at_fermi_level_percent": 22, "with_spin_orbit": {"net_spin_moment_μB_per_formula_unit": 0.88}, "without_it_on_the_same_k_points": {"net_spin_moment_μB_per_formula_unit": 0.9}, "list_of_orders": [{"order": "parallel spins", "energy_meV_per_magnetic_atom": 0}, {"order": "no moments", "energy_meV_per_magnetic_atom": 8.5}]}, "ground_state": {"method": "r²SCAN", "program": "dft", "energy_above_hull_meV_per_atom": 0}, "notes_on_the_results": {"notes": ["By their coarse meshes of k-points, the list's energies can be several meV off.", "The magnetic order is undecided, since a rougher run with opposed spins, which are slight within the atomic spheres, ended near or below parallel spins and wasn't followed up. The values are for the lowest of the other states. DFT often gives a metal weak moments that the real one lacks, so this one's may not be real.", "No state is clearly lower than this one, of those found from ten collinear starts. The list's distances and energies, per magnetic atom, are from rougher runs with fewer k-points, on the structure relaxed from parallel spins. With the two compared states relaxed and with the full k-points, the best other state lies 7.5 meV per magnetic atom higher. One rougher run, whose opposed spins are slight within the atomic spheres, ended 2.1 meV per magnetic atom above parallel spins, and isn't counted among the other states. So parallel spins may lead by less or not at all. The atoms that count as magnetic here are 4/5 of the Sc."]}}